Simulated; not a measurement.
{"reaction": "Ir(MeCp)(chd) + Cl → Ir(cyclo[C(CH2)CHCHCHCH])(chd) + HCl", "what": "Abstraction in the gas: Cl takes H from C.", "abbreviations": {"MeCp": "methylcyclopentadienyl, C6H7", "chd": "1,3-cyclohexadiene, C6H8"}, "about": "One reaction of two uncharged molecules in the gas. The first is a precursor for atomic layer or chemical vapour deposition, a fragment of one or the product of its earlier exchanges, and the other a co-reactant, etchant, by-product or radical that it may meet. Such reactions run where doses overlap, and are only analogues of those on a surface. The reaction was listed by rule, so the same pair may react faster in another way, and its molecules may never have been made. Each is taken as a monomer, though some, such as BH3 and many of Al's, dimerise. Formulas show which atoms are joined, and no multiple bonds.", "method": {"program": "PySCF 2.15.1, in Gaussian basis sets with density fitting. Elements beyond Kr have scalar-relativistic core potentials, and lighter ones no relativity.", "search": "The learned potential OrbMol-v2 searched each molecule's shapes, conformers and spins. It sought the path from random guesses with the bonds half made, and by drawing the free molecules together, and followed each saddle down on both sides. Isomers of one complex are taken to interconvert freely.", "structures": "The lowest few forms of each molecule and the lowest path's saddles were relaxed in ωB97X-D3(BJ), in def2-TZVP with def2-SVP on C and H. So were that path's intermediates, and the reactants' complex and the deepest one where the potential binds them by over 34 kJ/mol, in one whole spin. That functional also gave the harmonic vibrations (by finite differences), the dipoles, the Mayer bond orders and the Hirshfeld charges, whose free atoms are spherical, spin-restricted Hartree–Fock ones.", "energies": "Single points on those structures in def2-TZVPD, with no counterpoise correction. ωB97M-V is the main method, and each molecule has the spin that is lowest in it. Open shells are unrestricted, and so is a singlet saddle, pair's complex or molecule with a partly filled d shell, where ωB97X-D3(BJ) finds that lower. Those states were tested for stability only in that functional, from which the others start. The d⁰ molecules of Cr, Ru and Os were tested too, unless a doubt says otherwise, but are taken as open shells only where all four functionals prefer that by 8 kJ/mol or more, since exact exchange favours it. Other singlet molecules are restricted and untested. r²SCAN has no exact exchange, and usually puts barriers too low. Spin–orbit coupling is left out, but for the levels of free O, OH and halogen atoms, which are from separate first-order PBE0 runs in our DFT code.", "thermal_terms": "Ideal gases at 1 bar, of rigid rotors with unscaled harmonic vibrations, each in one conformer. The entropy of modes under about 100 cm⁻¹ is damped by Grimme's formula. All the methods share these terms."}, "known_errors": ["Against measurements on small molecules, ωB97M-V missed three of our five marks. Its reaction enthalpies are off by 7 kJ/mol on average (8%) in 27 cases with no transition metal, which passed, and by 20 (24%) in 14 with one, which missed. Its 16 rates of abstraction are off threefold on average, which passed. Its 12 other rates are off twentyfold, and their changes between like cases by 106%, which missed. The worst are its only two of transition metals: Ti(NMe2)4 with NH3 is ten million times too slow, for no known reason, and Fe(CO)4 with H2, which changes spin, 20,000 times too fast. Its 20 activation energies are off by 7 kJ/mol (42%), which missed. In that order CCSD(T), which lacks that Ti case, is off by 6%, 16%, elevenfold, eightfold and 21%. Four more cases have no calculated rate. Nearly all the rates are of silanes and germanes, and none is of Mo, W, Ru, Rh or Ir, nor of an exchange between centres, a silylation, an addition to an oxo or a transfer of O.", "In 47 random cases with a rate, most of them small, a separate search from other random starts gave one over ten times higher in 1 (2%), by 300,000 times, and over ten times lower in 2.", "DFT refines only the potential's lowest saddle for a stage, unless that fails. "], "molecules": {"Ir(MeCp)(chd)": {"spin": "singlet", "reacting_bonds": ["C–H 1.10 Å, order 0.96"], "charges_e": ["Ir +0.15", "C -0.11"], "dipole_D": 1.13, "symmetry_number": 1}, "Cl": {"spin": "doublet", "dipole_D": 0.0, "symmetry_number": 1}, "Ir(cyclo[C(CH2)CHCHCHCH])(chd)": {"spin": "doublet", "charges_e": ["Ir +0.16"], "dipole_D": 0.52, "symmetry_number": 1}, "HCl": {"spin": "singlet", "reacting_bonds": ["Cl–H 1.28 Å, order 0.99"], "charges_e": ["Cl -0.13"], "dipole_D": 1.26, "symmetry_number": 1}}, "reaction_enthalpy_at_298_K_kJ_mol": {"ωB97M-V": -42.0, "PW6B95-D3(BJ)": -50.5, "PBE0-D3(BJ)": -51.2, "r²SCAN-D4": -66.0, "range": "24.0 kJ/mol, 46% of their mean size", "signs": "agree"}, "of_which_zero_point_kJ_mol": -18.3, "reaction_entropy_at_298_K_J_mol_K": 22.9, "ωB97M-V_reaction_free_energy_at_1_bar_kJ_mol": {"100 °C": -50.6, "200 °C": -53.2, "300 °C": -55.8, "400 °C": -58.4}, "paths": [{"whole_spin": "doublet", "tries": 224, "path": "The lowest found, which DFT didn't confirm whole, so it has no rate. A lower one may exist.", "stages": [{"no_saddle_in_DFT": "The potential has one between the reactants' complex and the products' complex. DFT converged no saddle from it.", "electronic_energy_of_the_potentials_saddle_over_the_free_reactants_kJ_mol": {"ωB97M-V": -23.0, "PW6B95-D3(BJ)": -53.6, "PBE0-D3(BJ)": -55.4, "r²SCAN-D4": -77.5, "range": "54.5 kJ/mol, 104% of their mean size", "signs": "agree"}}], "lowest_complexes_found": [{"what": "the reactants' complex", "enthalpy_over_the_free_reactants_at_298_K_kJ_mol": {"signs": "agree"}, "entropy_at_298_K_J_mol_K": -117.5, "parting": ["C–H 1.10 Å, order 0.95"], "forming": ["Cl–H 3.11 Å, order 0.00"], "other_bonds_between_the_two": ["Ir–Cl 2.46 Å, order 0.69"], "charge_on_the_first_reactants_atoms_e": 0.33, "spin_on_them": 0.88}]}], "run_times": ["search over shapes, conformers and spins, with the learned potential OrbMol-v2, 2 runs (27 to 28 atoms): 157 to 219 s each on 16 vCPUs (AMD EPYC).", "ωB97X-D3(BJ) relaxations and vibrations, and single points in four functionals, in PySCF, 2 runs (27 to 28 atoms): 4,936 to 6,047 s each on 8 vCPUs (Intel Xeon).", "ωB97X-D3(BJ) relaxations and vibrations, and single points in four functionals, in PySCF, 2 runs (1 to 2 atoms): 4 to 8 s each on 4 vCPUs (AMD EPYC).", "search over shapes, conformers and spins, with the learned potential OrbMol-v2 (2 atoms): 10 s on 4 vCPUs (AMD EPYC).", "search for a reaction's path, with the learned potential OrbMol-v2, 2 runs (29 atoms): 1,454 to 1,806 s each on 16 vCPUs (AMD EPYC).", "ωB97X-D3(BJ) saddle search and vibrations, and single points in four functionals, in PySCF (29 atoms): 17,055 s on 16 vCPUs (AMD EPYC).", "ωB97X-D3(BJ) relaxation of a complex, its vibrations, and single points in four functionals, in PySCF (29 atoms): 5,323 s on 16 vCPUs (AMD EPYC)."]}